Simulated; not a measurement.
{"formula": "Sr3LaP3", "space_group": "P2_13", "property": "phonon spectrum", "method": {"name": "harmonic phonons by finite displacements in r²SCAN+rVV10", "program": "The DFT code for the forces and phonopy 4.13 for the interpolation, with our own scripts for the force constants and sums", "known_error": "In our tests of r²SCAN on insulators without moments, the highest optical frequency at Γ, without any longitudinal shift, was typically 1.3% from the measured one (91 crystals) and the entropy at 298 K 1.2% (62), with nine in ten within about 6 and 4%, but one soft polar mode was 30% too low."}, "notes": ["The force constants are from frozen waves at 4 distinct wavevectors, on a superlattice that is at least 18 Å across.", "The LO–TO splitting is from Born charges and ε∞ found by perturbation theory with r²SCAN.", "The optical frequencies at Γ are without the shift of the longitudinal modes.", "The sums over the modes are given whether or not the crystal survives to each temperature, and leave out anharmonicity and thermal expansion.", "An instability between the calculated wavevectors could be missed, as could a weak one to a uniform strain.", "The Debye temperature is that of a Debye spectrum with the same mean frequency, and can lie far from the usual one, which rests on the sound waves.", "The dispersion's lines are in the reciprocal axes of the conventional cell, and run from Γ up to the wave that doubles the primitive cell. A point with * is interpolated, which is least sure for the lowest branches, and can make a real mode imaginary. At ζ = 0 the longitudinal modes have their shift for that direction.", "The remaining notes are on the crystal's structure and ground state.", "The gap in r²SCAN+rVV10 is typically 20 to 30% too narrow, by our tests."], "values": {"has_imaginary_modes": false, "highest_frequency_cm-1": 297, "optical_frequencies_at_gamma_cm-1": [56, 56, 61, 61, 61, 69, 69, 74, 74, 74, 78, 78, 78, 78, 85, 85, 85, 92, 100, 107, 107, 107, 108, 108, 108, 118, 118, 120, 120, 120, 126, 126, 126, 136, 138, 138, 138, 143, 143, 143, 153, 153, 153, 153, 153, 156, 156, 156, 164, 164, 164, 166, 166, 168, 168, 168, 179, 220, 220, 220, 227, 227, 233, 233, 234, 234, 234, 242, 245, 248, 248, 248, 254, 254, 254, 257, 257, 257, 273, 273, 273], "highest_longitudinal_frequency_at_gamma_cm-1": 297, "frequencies_at_zone_boundary_cm-1": {"X": [40, 40, 41, 41, 61, 61, 65, 65, 73, 73, 75, 75, 82, 82, 86, 86, 88, 88, 90, 90, 99, 99, 101, 101, 103, 103, 109, 109, 114, 114, 116, 116, 120, 120, 127, 127, 130, 130, 139, 139, 140, 140, 144, 144, 149, 149, 155, 155, 159, 159, 160, 160, 165, 165, 165, 165, 171, 171, 181, 181, 218, 218, 223, 223, 232, 232, 233, 233, 240, 240, 241, 241, 243, 243, 247, 247, 262, 262, 264, 264, 277, 277, 288, 288], "M": [50, 50, 52, 52, 69, 69, 70, 70, 80, 80, 80, 80, 84, 84, 86, 86, 91, 91, 95, 95, 95, 95, 100, 100, 106, 106, 108, 108, 112, 112, 119, 119, 122, 122, 123, 123, 128, 128, 130, 130, 134, 134, 134, 134, 152, 152, 154, 154, 155, 155, 156, 156, 165, 165, 165, 165, 178, 178, 179, 179, 219, 219, 222, 222, 229, 229, 232, 232, 237, 237, 237, 237, 243, 243, 243, 243, 265, 265, 269, 269, 284, 284, 288, 288], "R": [71, 71, 71, 71, 72, 72, 72, 72, 83, 83, 83, 83, 87, 87, 87, 87, 87, 87, 87, 87, 96, 96, 96, 96, 108, 108, 108, 108, 113, 113, 113, 113, 120, 120, 120, 120, 130, 130, 130, 130, 138, 138, 138, 138, 144, 144, 144, 144, 152, 152, 152, 152, 168, 168, 168, 168, 175, 175, 175, 175, 221, 221, 221, 221, 231, 231, 231, 231, 236, 236, 236, 236, 237, 237, 237, 237, 273, 273, 273, 273, 287, 287, 287, 287]}, "dispersion_cm-1": {"(ζ, 0, 0)": {"ζ = 0": [0, 0, 0, 56, 56, 61, 61, 61, 69, 69, 74, 74, 74, 78, 78, 78, 78, 85, 85, 85, 92, 100, 107, 107, 107, 108, 108, 112, 118, 118, 120, 120, 120, 126, 126, 126, 136, 137, 137, 137, 143, 143, 144, 153, 153, 153, 153, 156, 156, 156, 164, 164, 164, 166, 166, 167, 168, 168, 179, 185, 220, 220, 227, 227, 233, 233, 234, 234, 234, 240, 242, 245, 248, 248, 253, 254, 254, 257, 257, 257, 271, 273, 273, 297], "ζ = 1/4*": [21, 21, 43, 52, 58, 59, 61, 63, 69, 72, 72, 75, 76, 76, 79, 80, 84, 86, 90, 90, 94, 100, 103, 104, 104, 108, 109, 113, 115, 116, 119, 119, 123, 123, 125, 127, 132, 133, 134, 136, 142, 146, 148, 149, 150, 151, 152, 155, 156, 157, 162, 162, 163, 165, 166, 167, 167, 174, 177, 185, 218, 221, 224, 226, 232, 233, 233, 234, 236, 239, 242, 244, 245, 245, 248, 251, 257, 260, 261, 263, 274, 276, 278, 295], "ζ = 1/2": [40, 40, 41, 41, 61, 61, 65, 65, 73, 73, 75, 75, 82, 82, 86, 86, 88, 88, 90, 90, 99, 99, 101, 101, 103, 103, 109, 109, 114, 114, 116, 116, 120, 120, 127, 127, 130, 130, 139, 139, 140, 140, 144, 144, 149, 149, 155, 155, 159, 159, 160, 160, 165, 165, 165, 165, 171, 171, 181, 181, 218, 218, 223, 223, 232, 232, 233, 233, 240, 240, 241, 241, 243, 243, 247, 247, 262, 262, 264, 264, 277, 277, 288, 288]}, "(ζ, ζ, 0)": {"ζ = 0": [0, 0, 0, 56, 56, 61, 61, 61, 69, 69, 74, 74, 74, 78, 78, 78, 78, 85, 85, 85, 92, 100, 107, 107, 107, 108, 108, 112, 118, 118, 120, 120, 120, 126, 126, 126, 136, 137, 137, 137, 143, 143, 144, 153, 153, 153, 153, 156, 156, 156, 164, 164, 164, 166, 166, 167, 168, 168, 179, 185, 220, 220, 227, 227, 233, 233, 234, 234, 234, 240, 242, 245, 248, 248, 253, 254, 254, 257, 257, 257, 271, 273, 273, 297], "ζ = 1/4*": [29, 38, 53, 54, 58, 59, 64, 66, 69, 72, 75, 75, 77, 78, 82, 83, 89, 89, 90, 93, 97, 98, 100, 103, 103, 107, 110, 113, 114, 115, 118, 119, 121, 124, 125, 127, 128, 129, 132, 135, 139, 144, 145, 148, 150, 151, 152, 154, 155, 158, 160, 162, 163, 164, 166, 167, 172, 174, 175, 184, 218, 222, 223, 225, 231, 232, 233, 234, 235, 236, 240, 242, 243, 245, 246, 247, 260, 262, 264, 266, 278, 279, 280, 294], "ζ = 1/2": [50, 50, 52, 52, 69, 69, 70, 70, 80, 80, 80, 80, 84, 84, 86, 86, 91, 91, 95, 95, 95, 95, 100, 100, 106, 106, 108, 108, 112, 112, 119, 119, 122, 122, 123, 123, 128, 128, 130, 130, 134, 134, 134, 134, 152, 152, 154, 154, 155, 155, 156, 156, 165, 165, 165, 165, 178, 178, 179, 179, 219, 219, 222, 222, 229, 229, 232, 232, 237, 237, 237, 237, 243, 243, 243, 243, 265, 265, 269, 269, 284, 284, 288, 288]}, "(ζ, ζ, ζ)": {"ζ = 0": [0, 0, 0, 56, 56, 61, 61, 61, 69, 69, 74, 74, 74, 78, 78, 78, 78, 85, 85, 85, 92, 100, 107, 107, 107, 108, 108, 112, 118, 118, 120, 120, 120, 126, 126, 126, 136, 137, 137, 137, 143, 143, 144, 153, 153, 153, 153, 156, 156, 156, 164, 164, 164, 166, 166, 167, 168, 168, 179, 185, 220, 220, 227, 227, 233, 233, 234, 234, 234, 240, 242, 245, 248, 248, 253, 254, 254, 257, 257, 257, 271, 273, 273, 297], "ζ = 1/4*": [43, 43, 58, 61, 61, 63, 68, 69, 70, 71, 73, 74, 80, 83, 83, 84, 92, 92, 92, 93, 95, 99, 99, 99, 103, 108, 109, 112, 115, 116, 117, 118, 122, 123, 123, 125, 126, 128, 131, 132, 139, 140, 144, 144, 149, 150, 153, 154, 155, 155, 159, 160, 164, 164, 165, 172, 172, 172, 174, 183, 217, 222, 223, 224, 232, 232, 232, 233, 234, 235, 238, 240, 241, 243, 245, 245, 263, 265, 266, 270, 281, 281, 282, 293], "ζ = 1/2": [71, 71, 71, 71, 72, 72, 72, 72, 83, 83, 83, 83, 87, 87, 87, 87, 87, 87, 87, 87, 96, 96, 96, 96, 108, 108, 108, 108, 113, 113, 113, 113, 120, 120, 120, 120, 130, 130, 130, 130, 138, 138, 138, 138, 144, 144, 144, 144, 152, 152, 152, 152, 168, 168, 168, 168, 175, 175, 175, 175, 221, 221, 221, 221, 231, 231, 231, 231, 236, 236, 236, 236, 237, 237, 237, 237, 273, 273, 273, 273, 287, 287, 287, 287]}}, "density_of_states": {"bin_width_cm-1": 20, "percent_of_modes": [0, 1, 4, 10, 13, 11, 11, 11, 9, 1, 2, 12, 6, 6, 4]}, "mean_frequency_cm-1": 153, "mean_frequency_by_element_cm-1": {"Sr": 116, "La": 100, "P": 208}, "debye_temperature_of_the_mean_frequency_K": 294, "widest_gap_cm-1": 32, "branch_groups": [{"branches": 60, "range_cm-1": [0, 185], "kinetic_energy_percent": {"Sr": 58, "P": 23, "La": 19}}, {"branches": 24, "range_cm-1": [217, 297], "kinetic_energy_percent": {"P": 92}}], "zero_point_energy_meV_per_atom": 28.5, "vibrational_free_energy_meV_per_atom": {"50 K": 28, "100 K": 23, "200 K": 2, "298 K": -30, "600 K": -172, "1000 K": -419}, "vibrational_entropy_J_per_K_mol_atoms": {"50 K": 4.2, "100 K": 12.9, "200 K": 26.7, "298 K": 35.9, "600 K": 52.9, "1000 K": 65.5}, "isochoric_heat_capacity_J_per_K_mol_atoms": {"50 K": 8.4, "100 K": 16.8, "200 K": 22.2, "298 K": 23.7, "600 K": 24.6, "1000 K": 24.8}, "isochoric_specific_heat_at_298_K_J_per_g_K": 0.335, "mean_on_site_force_constant_N_per_m": {"Sr": 78, "La": 99, "P": 85}, "rms_displacement_along_one_axis_at_298_K_Å": {"Sr": 0.098, "La": 0.096, "P": 0.099}, "rms_displacement_along_one_axis_at_0_K_Å": {"Sr": 0.044, "La": 0.038, "P": 0.055}}, "structure": {"cell": {"a": 9.18}, "sites": [["Sr", "4a", 0.0658, 0.0658, 0.0658], ["Sr", "4a", 0.5692, 0.5692, 0.5692], ["Sr", "4a", 0.8138, 0.8138, 0.8138], ["La", "4a", 0.3126, 0.3126, 0.3126], ["P", "12b", 0.0079, 0.2505, 0.3783]], "relaxed_in": "r²SCAN+rVV10", "starting_structure": "a guess, made by putting other elements into another crystal's structure, and relaxing or resizing it with learned potentials"}, "ground_state": {"method": "r²SCAN+rVV10", "program": "dft", "energy_above_hull_meV_per_atom": 7, "magnetic_order": "none"}, "notes_on_the_results": {"notes": ["The zone's boundary is listed only where a wave doubles the cell. The softest mode there has 49% of its kinetic energy on Sr, 37% on La and 14% on P, and moves the atoms mostly across the wavevector.", "The remaining notes are on the crystal's structure and ground state.", "The crystal lies 7 meV per atom above another structure of this formula, one from our own calculations in space group R3c."]}, "run_times": {"this_property": ["r²SCAN+rVV10 single point (28 atoms, 32 k-points): 32 s on 4 vCPUs (AMD EPYC).", "r²SCAN+rVV10 single point, 63 runs: from 19 s (28 atoms, 32 k-points) to 69 s (56 atoms, 16 k-points) on 16 vCPUs (AMD EPYC), summing to 47 min.", "r²SCAN DFPT permittivity and Born charges with their ground state (28 atoms, 3×3×3 k-mesh, further k-points of its own for the field's response): 30 s on 16 vCPUs (AMD EPYC).", "phonopy, phonon spectrum and thermal properties from given force constants (28 atoms): 3 s on 4 vCPUs (AMD EPYC).", "phonopy, phonon density of states from given force constants (28 atoms): 2 s on 4 vCPUs (AMD EPYC).", "phonopy, phonon dispersion from given force constants (28 atoms): 2 s on 4 vCPUs (AMD EPYC).", "Together these used 13 vCPU-hours."]}}